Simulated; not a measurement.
{"material": "Fm-3m Co₂FeAl(110) on Imma SiB₃(110)", "family": "metals on semiconductors and insulators", "design": {"substrate": "SiB3", "film": "Co2FeAl", "fit": 1}, "method": "One abrupt interface between two stoichiometric slabs in vacuum, at 0 K, with the film strained to the substrate. Indices are on the axes of each space group's standard setting. Each crystal was relaxed beforehand in r²SCAN+rVV10 in VASP. The learned potential PET-MAD ranked its faces and endings, and with D3 chose the arrangement, and but for magnetic metals and some other magnets set the film's thinning and inner displacements and each slab's far face, which DFT holds as they are. r²SCAN+rVV10 in our DFT code (PAW, 480 eV, dipole correction) relaxed up to 6 Å on each side of the interface, and the same atoms of each slab alone, for up to three pairs of endings. The values are those of the pair with the highest work of separation less the cost of its two cuts, which is the potential's less what the bare slabs gain in DFT. Band edges are those of the unstrained bulk crystals in HSE06, plus any spin–orbit shift from r²SCAN in VASP, lined up by the atoms' potentials in each slab's middle, and followed to the interface along any field there.", "check_against_measurements": {"summary": "The barriers were compared with published measurements on 249 pairs, whatever face was measured and with a pair's two barriers related by its measured gap, and were 0.45 eV off for electrons and 0.53 for holes (root mean square), with the largest misses on wide gaps. Their differences between two substrates under one metal beat predicting none, though for electrons only narrowly without the gaps of over 5 eV, but those between two metals on one substrate didn't: they were 0.44 eV off against 0.38, though 70% of those measured at 0.2 eV or more had the right sign. The works were compared with those of 62 pairs, mostly from liquid drops on ceramics or glass and then raised by 28% (the median by which the solid metals' calculated surface energies exceed their liquids' measured surface tensions), and were 0.76 J/m² too high on average, most of all on nitrides, SiC and diamond, and their differences were worse than predicting none (1.04 against 0.54 J/m²). The dipole is unchecked. Where two metals' barriers were calculated to differ by 0.65 eV or more, the measured difference was typically a third of that, so a ranking of metals is the calculation's, and may not hold in real contacts. The 25 electron barriers that were calculated at 0.6 eV or less, with 1.5 eV or more for holes, were 0.5 eV too low on average. About a fifth of the library was added after this comparison: most of its magnets, ordered alloys and semimetals, every crystal of over 24 atoms, and those with Pr, Nd or a noble gas. Eleven electron barriers with those metals, seven of them Cr's, were then 0.77 eV off, or 0.43 without Cr on BN, which was 2.2 eV too low. Three more were stopped unfinished.", "properties": {"electron barrier": {"bar": "missed, with an error in a change of substrate of 0.63 eV, against a bar of 0.40 and 1.31 for predicting no change", "least_change_taken_as_resolved": "0.65 eV"}, "hole barrier": {"bar": "missed, with an error in a change of substrate of 0.80 eV, against a bar of 0.40 and 1.71 for predicting no change", "least_change_taken_as_resolved": "0.8 eV"}}, "failed": {"a barrier's change between two metals on one substrate": "an error of 0.44 eV, against a bar of 0.40 and 0.38 for predicting no change", "work of separation": "an error in a change of 1.04 J/m², against a bar of 0.45 and 0.54 for predicting no change"}}, "known_limit": "Against measurements of liquid metals on crystals with a gap, this method's works of separation did worse than predicting no change. They are those of ideal, clean faces, and can be many times the measured ones, above all on diamond, SiC and nitrides. Our DFT code often warns that a k-mesh, which is shifted off Γ, lacks the crystal's symmetry. For 107 bulk crystals with that warning, the HSE06 gaps were within 0.1 eV of VASP's. Its effect on the slabs is untested.", "warnings": ["Only those faces of SiB₃ that have small cells were tried, so it may have one of lower energy.", "Nothing tests how far the two crystals would react in time, or whether this interface could be grown. Other faces, endings or oxygen contents can give very different values."], "caution": "Some of these results are doubtful; see the notes after them.", "substrate": {"formula": "SiB3", "space_group": "Imma", "lattice_lengths_A": [8.352, 12.542, 6.2], "face": "(110)", "cells_in_the_ending": 1, "outer_planes_before_relaxing": "B, SiB₂ at 0.4 Å, B₂ at 1.1 Å, Si₂B₂ at 1.6 Å", "on_the_relaxed_bare_face": "each element's outermost atom lies at a depth of 0.0 Å for B and 0.7 Å for Si", "hse06_gap_eV": 2.19, "r2scan_rvv10_gap_without_spin_orbit_coupling_eV": 1.53, "spin_orbit_coupling_included": false, "bare_ionisation_energy_eV": 5.45, "bare_electron_affinity_eV": 3.26}, "film": {"formula": "Co2FeAl", "space_group": "Fm-3m", "lattice_lengths_A": [5.644, 5.644, 5.644], "face": "(110)", "cells_in_the_ending": 1, "outer_planes_before_relaxing": "Co₂FeAl, Co₂FeAl at 2.0 Å", "on_the_relaxed_bare_face": "each element's outermost atom lies at a depth of 0.0 Å for Al, 0.0 Å for Co and 0.1 Å for Fe", "note": "The lattice lengths are the unstrained crystal's, and the bare levels the strained film's.", "bare_work_function_eV": 4.81}, "fit": "4 cells of Co₂FeAl(110) on 2 of SiB₃(110), with [1-10] along [1-11], in 93.4 Å² and 320 atoms; the film is strained by +4.7% and −1.0% in the plane and −2.1% along its normal", "values": {"electron_barrier_eV": 0.91, "hole_barrier_eV": 1.28, "work_of_separation_J_per_m2": 3.08, "shortest_distance_across_A": 1.99, "interface_dipole_eV": 0.64}, "standard_errors": {}, "definitions": {"electron_barrier_eV": "The substrate's conduction edge less the Fermi level.", "hole_barrier_eV": "The Fermi level less the substrate's valence edge.", "work_of_separation_J_per_m2": "The energy to part the interface into two relaxed slabs, with the film still strained.", "shortest_distance_across_A": "The shortest distance between an atom of the substrate and one of the film.", "interface_dipole_eV": "How far joining raises the film's levels against the substrate's, from where a common vacuum level puts them."}, "search": ["the learned potential PET-MAD, with D3's dispersion, relaxed 32 placings, and has a work of separation of 3.39 J/m² for this one", "SiB₃ ends, before relaxing and in one cell of its face, in B, SiB₂ at 0.4 Å, B₂ at 1.1 Å, Si₂B₂ at 1.6 Å", "Co₂FeAl ends, before relaxing and in one cell of its face, in Co₂FeAl, Co₂FeAl at 2.0 Å", "the potential has no spin, and was given Ni in place of Co and Cr in place of Fe", "in the search, ferromagnetic Co₂FeAl kept its bulk's structure throughout"], "other_endings": [], "bonding": "shortest distance across 1.99 Å (Co–B, the film's atom first); contacts within 1.17 times their covalent radii and 0.7 Å of both atoms' shortest: Co–B 7.5 per nm² at 1.99–2.40 Å, Fe–B 7.5 per nm² at 2.07–2.49 Å, Co–Si 4.3 per nm² at 2.27–2.72 Å, Fe–Si 2.1 per nm² at 2.57–2.63 Å, Al–Si 2.1 per nm² at 2.60–2.69 Å", "structure": {"cell_A": [[3.1, 7.534, 0.0], [-9.299, 7.534, 0.0], [0.0, 0.0, 48.0]], "symbols": "B B B Si B B Si B B Si B B Si B B B B B B Si B B Si B B Si B B Si B B B B B B Si B B Si B B Si B B Si B B B B B B Si B B Si B B Si B B Si B B B B B B Si B B Si B B Si B B Si B B B B B B Si B B Si B B Si B B Si B B B B B B Si B B Si B B Si B B Si B B B B B B Si B B Si B B Si B B Si B B B B B B Si B B Si B B Si B B Si B B B B B B Si B B Si B B Si B B Si B B B B B B Si B B Si B B Si B B Si B B B B B B Si B B Si B B Si B B Si B B B B B B Si B B Si B B Si B B Si B B B B B B Si B B Si B B Si B B Si B B B Co Co Fe Al Co Co Fe Al Co Co Fe Al Co Co Fe Al Co Co Fe Al Co Co Fe Al Co Co Fe Al Co Co Fe Al Co Co Fe Al Co Co Fe Al Co Co Fe Al Co Co Fe Al Co Co Fe Al Co Co Fe Al Co Co Fe Al Co Co Fe Al Co Co Fe Al Co Co Fe Al Co Co Fe Al Co Co Fe Al Co Co Fe Al Co Co Fe Al Co Co Fe Al Co Co Fe Al", "substrate_atoms": 224, "positions_from_the_learned_potential_A": [[-6.2, 9.46, 6.51], [-5.36, 8.09, 6.74], [-6.98, 8.06, 6.74], [0.01, 3.08, 7.07], [-4.73, 9.58, 7.34], [-7.66, 9.53, 7.37], [-6.58, 12.47, 7.95], [-6.18, 10.51, 7.88], [0.04, 7.03, 7.86], [0.41, 5.08, 8.04], [-4.71, 8.0, 8.32], [-7.59, 7.96, 8.35], [-6.15, 14.57, 8.8], [-5.2, 9.56, 9.07], [-7.15, 9.53, 9.1], [-6.15, 8.05, 9.38], [0.04, 4.18, 9.85], [-0.95, 2.71, 10.16], [0.98, 2.67, 10.19], [-6.19, 12.68, 10.37], [-1.38, 4.28, 10.87], [1.42, 4.22, 10.93], [0.41, 7.19, 11.22], [0.02, 5.19, 11.38], [-0.01, 1.8, 11.4], [2.72, 7.33, 11.5], [-4.52, 10.31, 11.87], [-7.91, 10.25, 11.9], [-6.22, 9.41, 12.46], [-0.96, 4.32, 12.59], [0.96, 4.29, 12.61], [-0.02, 2.83, 12.94], [-6.22, 14.01, 13.31], [-5.24, 12.55, 13.63], [-7.16, 12.52, 13.65], [-0.02, 7.42, 13.79], [-1.71, 6.59, 14.34], [1.68, 6.53, 14.38], [-0.39, 1.96, 14.73], [3.08, 7.5, 14.85], [-6.18, 11.65, 14.87], [-5.81, 9.66, 14.99], [-1.68, 5.09, 15.34], [1.71, 5.03, 15.38], [0.02, 4.2, 15.94], [-2.14, 6.64, 16.07], [2.14, 6.6, 16.09], [-6.18, 12.68, 16.42], [-6.18, 8.79, 16.78], [-0.96, 7.33, 17.11], [0.96, 7.3, 17.13], [0.02, 2.2, 17.26], [-7.59, 8.9, 17.82], [-4.78, 8.85, 17.85], [-5.81, 11.81, 18.21], [-6.18, 9.81, 18.32], [-0.02, 6.43, 18.35], [-0.39, 4.44, 18.46], [-1.42, 7.4, 18.82], [1.39, 7.35, 18.85], [-6.22, 14.04, 19.41], [-7.16, 8.95, 19.54], [-5.24, 8.92, 19.56], [-0.02, 7.46, 19.89], [-0.02, 3.57, 20.26], [-8.34, 9.64, 20.58], [-4.06, 9.61, 20.61], [-6.22, 12.05, 20.74], [1.39, 3.68, 21.29], [-1.42, 3.63, 21.33], [-0.39, 6.59, 21.69], [-0.02, 4.6, 21.8], [0.02, 1.21, 21.83], [-2.71, 6.76, 21.94], [-7.88, 9.72, 22.29], [-4.49, 9.66, 22.33], [-6.18, 8.82, 22.89], [0.96, 3.73, 23.02], [-0.96, 3.7, 23.04], [0.02, 2.24, 23.37], [-6.18, 13.42, 23.73], [-7.16, 11.96, 24.06], [-5.24, 11.93, 24.08], [0.02, 6.83, 24.21], [1.71, 6.0, 24.77], [-1.68, 5.93, 24.79], [0.38, 1.38, 25.18], [-6.18, 14.45, 25.27], [-6.22, 11.06, 25.3], [-6.61, 9.07, 25.46], [1.67, 4.5, 25.76], [-1.72, 4.43, 25.8], [-0.01, 3.58, 26.34], [2.15, 6.05, 26.49], [-2.13, 6.01, 26.48], [-6.23, 12.05, 26.83], [-6.26, 8.21, 27.29], [0.99, 6.78, 27.51], [-0.92, 6.73, 27.45], [-0.01, 1.71, 27.91], [-4.81, 8.28, 28.3], [-7.65, 8.23, 28.41], [-6.6, 11.22, 28.68], [-6.23, 9.21, 28.86], [0.02, 5.86, 28.7], [0.37, 3.85, 28.94], [1.45, 6.85, 29.22], [-1.44, 6.75, 29.12], [-6.21, 13.27, 29.8], [-5.26, 8.29, 29.97], [-7.05, 8.19, 30.13], [-0.02, 6.8, 30.16], [0.0, 9.46, 6.51], [0.84, 8.09, 6.74], [-0.78, 8.06, 6.74], [-3.09, 10.61, 7.07], [-1.63, 2.04, 7.34], [-1.46, 9.53, 7.37], [-3.48, 4.94, 7.95], [-3.08, 2.97, 7.88], [-6.16, 7.03, 7.86], [-5.79, 5.08, 8.04], [1.49, 8.0, 8.32], [-1.39, 7.96, 8.35], [-3.05, 7.03, 8.8], [-2.1, 2.02, 9.07], [-0.95, 9.53, 9.1], [0.05, 8.05, 9.38], [-3.06, 11.72, 9.85], [-4.05, 10.24, 10.16], [-2.12, 10.2, 10.19], [-3.09, 5.14, 10.37], [-4.48, 11.81, 10.87], [-4.78, 4.22, 10.93], [-5.79, 7.19, 11.22], [-6.18, 5.19, 11.38], [-3.11, 9.33, 11.4], [-3.48, 7.33, 11.5], [-1.42, 2.77, 11.87], [-1.71, 10.25, 11.9], [-0.02, 9.41, 12.46], [-4.06, 11.86, 12.59], [-5.24, 4.29, 12.61], [-3.12, 10.37, 12.94], [-3.12, 6.47, 13.31], [-2.14, 5.02, 13.63], [-4.06, 4.98, 13.65], [-6.22, 7.42, 13.79], [-7.91, 6.59, 14.34], [-4.52, 6.53, 14.38], [-3.49, 9.49, 14.73], [-3.12, 7.5, 14.85], [-3.08, 4.12, 14.87], [0.39, 9.66, 14.99], [-4.78, 12.62, 15.34], [-4.49, 5.03, 15.38], [-3.08, 11.73, 15.94], [-5.24, 14.17, 16.07], [-4.06, 6.6, 16.09], [-3.08, 5.15, 16.42], [0.02, 8.79, 16.78], [-7.16, 7.33, 17.11], [-5.24, 7.3, 17.13], [-3.08, 9.74, 17.26], [-1.39, 8.9, 17.82], [1.42, 8.85, 17.85], [-2.71, 4.27, 18.21], [0.02, 9.81, 18.32], [-6.22, 6.43, 18.35], [-3.49, 11.98, 18.46], [-7.62, 7.4, 18.82], [-4.81, 7.35, 18.85], [-3.12, 6.51, 19.41], [-0.96, 8.95, 19.54], [0.96, 8.92, 19.56], [-6.22, 7.46, 19.89], [-3.12, 11.1, 20.26], [-2.14, 9.64, 20.58], [-0.96, 2.08, 20.61], [-3.12, 4.52, 20.74], [-1.71, 11.22, 21.29], [-4.52, 11.16, 21.33], [-6.59, 6.59, 21.69], [-3.12, 12.13, 21.8], [-3.08, 8.75, 21.83], [-5.81, 14.29, 21.94], [-1.68, 9.72, 22.29], [-1.39, 2.13, 22.33], [0.02, 8.82, 22.89], [-2.14, 11.27, 23.02], [-4.06, 11.23, 23.04], [-3.08, 9.78, 23.37], [-3.08, 5.88, 23.73], [-4.06, 4.43, 24.06], [-2.14, 4.39, 24.08], [-6.18, 6.83, 24.21], [-4.49, 6.0, 24.77], [-4.78, 13.48, 24.81], [-2.7, 8.9, 25.16], [-3.08, 6.91, 25.26], [-3.12, 3.54, 25.29], [-0.39, 9.09, 25.39], [-4.52, 4.51, 25.76], [-4.82, 11.97, 25.81], [-3.11, 11.13, 26.32], [-4.06, 6.06, 26.48], [-5.26, 13.54, 26.52], [-3.13, 4.54, 26.83], [0.01, 8.23, 27.17], [-5.26, 6.74, 27.51], [-7.2, 6.7, 27.57], [-3.14, 9.22, 27.79], [1.39, 8.35, 28.28], [-1.44, 8.26, 28.19], [-3.5, 3.67, 28.65], [-0.04, 9.24, 28.67], [-6.18, 5.74, 28.68], [-2.75, 11.27, 29.02], [-4.75, 6.7, 29.18], [-7.6, 6.66, 29.3], [-3.04, 5.72, 29.68], [0.79, 8.37, 30.01], [-0.98, 8.32, 29.83], [-6.18, 6.56, 30.19], [-3.65, 4.68, 41.49], [-6.36, 5.62, 41.49], [-2.68, 10.8, 41.49], [-5.39, 11.75, 41.49], [-4.04, 11.28, 39.54], [-1.33, 10.33, 39.54], [-4.62, 13.63, 39.54], [-5.01, 5.15, 39.54], [-3.65, 4.68, 37.58], [-6.36, 5.62, 37.58], [-2.68, 10.8, 37.58], [-5.39, 11.75, 37.58], [-4.04, 11.28, 35.63], [-1.33, 10.33, 35.63], [-4.62, 13.63, 35.63], [-5.01, 5.15, 35.63], [-3.65, 4.68, 33.68], [-6.36, 5.62, 33.68], [-2.68, 10.8, 33.68], [-5.39, 11.75, 33.68], [-4.04, 11.28, 31.72], [-1.33, 10.33, 31.72], [-4.62, 13.63, 31.72], [-5.01, 5.15, 31.72], [-2.1, 8.45, 41.49], [-4.81, 9.39, 41.49], [-4.23, 7.04, 41.49], [-6.94, 7.98, 41.49], [-5.59, 7.51, 39.54], [-2.88, 6.57, 39.54], [-6.17, 9.86, 39.54], [-3.46, 8.92, 39.54], [-2.1, 8.45, 37.58], [-4.81, 9.39, 37.58], [-4.23, 7.04, 37.58], [-6.94, 7.98, 37.58], [-5.59, 7.51, 35.63], [-2.88, 6.57, 35.63], [-6.17, 9.86, 35.63], [-3.46, 8.92, 35.63], [-2.1, 8.45, 33.68], [-4.81, 9.39, 33.68], [-4.23, 7.04, 33.68], [-6.94, 7.98, 33.68], [-5.59, 7.51, 31.72], [-2.88, 6.57, 31.72], [-6.17, 9.86, 31.72], [-3.46, 8.92, 31.72], [-5.98, 14.1, 41.49], [0.61, 7.51, 41.49], [1.19, 5.15, 41.49], [-1.52, 6.1, 41.49], [-0.16, 5.62, 39.54], [-6.75, 12.22, 39.54], [-0.74, 7.98, 39.54], [1.97, 7.04, 39.54], [-5.98, 14.1, 37.58], [0.61, 7.51, 37.58], [1.19, 5.15, 37.58], [-1.52, 6.1, 37.58], [-0.16, 5.62, 35.63], [-6.75, 12.22, 35.63], [-0.74, 7.98, 35.63], [1.97, 7.04, 35.63], [-5.98, 14.1, 33.68], [0.61, 7.51, 33.68], [1.19, 5.15, 33.68], [-1.52, 6.1, 33.68], [-0.16, 5.62, 31.72], [-6.75, 12.22, 31.72], [-0.74, 7.98, 31.72], [1.97, 7.04, 31.72], [-7.53, 10.33, 41.49], [-0.94, 3.74, 41.49], [-0.36, 1.39, 41.49], [0.03, 9.86, 41.49], [-1.71, 1.86, 39.54], [-8.3, 8.45, 39.54], [-2.29, 4.21, 39.54], [0.42, 3.27, 39.54], [-7.53, 10.33, 37.58], [-0.94, 3.74, 37.58], [-0.36, 1.39, 37.58], [0.03, 9.86, 37.58], [-1.71, 1.86, 35.63], [-8.3, 8.45, 35.63], [-2.29, 4.21, 35.63], [0.42, 3.27, 35.63], [-7.53, 10.33, 33.68], [-0.94, 3.74, 33.68], [-0.36, 1.39, 33.68], [0.03, 9.86, 33.68], [-1.71, 1.86, 31.72], [-8.3, 8.45, 31.72], [-2.29, 4.21, 31.72], [0.42, 3.27, 31.72]], "relaxed_positions_A": [[-6.2, 9.46, 6.51], [-5.36, 8.09, 6.74], [-6.98, 8.06, 6.74], [0.01, 3.08, 7.07], [-4.73, 9.58, 7.34], [-7.66, 9.53, 7.37], [-6.58, 12.47, 7.95], [-6.18, 10.51, 7.88], [0.04, 7.03, 7.86], [0.41, 5.08, 8.04], [-4.71, 8.0, 8.32], [-7.59, 7.96, 8.35], [-6.15, 14.57, 8.8], [-5.2, 9.56, 9.07], [-7.15, 9.53, 9.1], [-6.15, 8.05, 9.38], [0.04, 4.18, 9.85], [-0.95, 2.71, 10.16], [0.98, 2.67, 10.19], [-6.19, 12.68, 10.37], [-1.38, 4.28, 10.87], [1.42, 4.22, 10.93], [0.41, 7.19, 11.22], [0.02, 5.19, 11.38], [-0.01, 1.8, 11.4], [2.72, 7.33, 11.5], [-4.52, 10.31, 11.87], [-7.91, 10.25, 11.9], [-6.22, 9.41, 12.46], [-0.96, 4.32, 12.59], [0.96, 4.29, 12.61], [-0.02, 2.83, 12.94], [-6.22, 14.01, 13.31], [-5.24, 12.55, 13.63], [-7.16, 12.52, 13.65], [-0.02, 7.42, 13.79], [-1.71, 6.59, 14.34], [1.68, 6.53, 14.38], [-0.39, 1.96, 14.73], [3.08, 7.5, 14.85], [-6.18, 11.65, 14.87], [-5.81, 9.66, 14.99], [-1.68, 5.09, 15.34], [1.71, 5.03, 15.38], [0.02, 4.2, 15.94], [-2.14, 6.64, 16.07], [2.14, 6.6, 16.09], [-6.18, 12.68, 16.42], [-6.18, 8.79, 16.78], [-0.96, 7.33, 17.11], [0.96, 7.3, 17.13], [0.02, 2.2, 17.26], [-7.59, 8.9, 17.82], [-4.78, 8.85, 17.85], [-5.81, 11.81, 18.21], [-6.18, 9.81, 18.32], [-0.02, 6.43, 18.35], [-0.39, 4.44, 18.46], [-1.42, 7.4, 18.82], [1.39, 7.35, 18.85], [-6.22, 14.04, 19.41], [-7.16, 8.95, 19.54], [-5.24, 8.92, 19.56], [-0.02, 7.46, 19.89], [-0.02, 3.57, 20.26], [-8.34, 9.64, 20.58], [-4.06, 9.61, 20.61], [-6.22, 12.05, 20.74], [1.39, 3.68, 21.29], [-1.42, 3.63, 21.33], [-0.39, 6.59, 21.69], [-0.02, 4.6, 21.8], [0.02, 1.21, 21.83], [-2.71, 6.76, 21.94], [-7.88, 9.72, 22.29], [-4.49, 9.66, 22.33], [-6.18, 8.82, 22.89], [0.96, 3.73, 23.02], [-0.96, 3.7, 23.04], [0.02, 2.24, 23.37], [-6.18, 13.42, 23.73], [-7.16, 11.96, 24.06], [-5.24, 11.93, 24.08], [0.02, 6.83, 24.21], [1.71, 6.0, 24.77], [-1.68, 5.94, 24.8], [0.39, 1.37, 25.18], [-6.19, 14.45, 25.28], [-6.22, 11.06, 25.31], [-6.59, 9.08, 25.47], [1.67, 4.5, 25.77], [-1.72, 4.43, 25.81], [-0.01, 3.58, 26.35], [2.15, 6.05, 26.5], [-2.14, 6.01, 26.51], [-6.24, 12.07, 26.86], [-6.21, 8.22, 27.29], [0.99, 6.78, 27.53], [-0.95, 6.73, 27.53], [0.02, 1.72, 27.88], [-4.76, 8.29, 28.31], [-7.61, 8.26, 28.42], [-6.57, 11.22, 28.73], [-6.17, 9.21, 28.87], [0.03, 5.86, 28.75], [0.38, 3.86, 28.99], [1.47, 6.85, 29.22], [-1.42, 6.8, 29.22], [-6.17, 13.32, 29.78], [-5.23, 8.22, 30.01], [-6.99, 8.22, 30.13], [0.02, 6.83, 30.22], [0.0, 9.46, 6.51], [0.84, 8.09, 6.74], [-0.78, 8.06, 6.74], [-3.09, 10.61, 7.07], [-1.63, 2.04, 7.34], [-1.46, 9.53, 7.37], [-3.48, 4.94, 7.95], [-3.08, 2.97, 7.88], [-6.16, 7.03, 7.86], [-5.79, 5.08, 8.04], [1.49, 8.0, 8.32], [-1.39, 7.96, 8.35], [-3.05, 7.03, 8.8], [-2.1, 2.02, 9.07], [-0.95, 9.53, 9.1], [0.05, 8.05, 9.38], [-3.06, 11.72, 9.85], [-4.05, 10.24, 10.16], [-2.12, 10.2, 10.19], [-3.09, 5.14, 10.37], [-4.48, 11.81, 10.87], [-4.78, 4.22, 10.93], [-5.79, 7.19, 11.22], [-6.18, 5.19, 11.38], [-3.11, 9.33, 11.4], [-3.48, 7.33, 11.5], [-1.42, 2.77, 11.87], [-1.71, 10.25, 11.9], [-0.02, 9.41, 12.46], [-4.06, 11.86, 12.59], [-5.24, 4.29, 12.61], [-3.12, 10.37, 12.94], [-3.12, 6.47, 13.31], [-2.14, 5.02, 13.63], [-4.06, 4.98, 13.65], [-6.22, 7.42, 13.79], [-7.91, 6.59, 14.34], [-4.52, 6.53, 14.38], [-3.49, 9.49, 14.73], [-3.12, 7.5, 14.85], [-3.08, 4.12, 14.87], [0.39, 9.66, 14.99], [-4.78, 12.62, 15.34], [-4.49, 5.03, 15.38], [-3.08, 11.73, 15.94], [-5.24, 14.17, 16.07], [-4.06, 6.6, 16.09], [-3.08, 5.15, 16.42], [0.02, 8.79, 16.78], [-7.16, 7.33, 17.11], [-5.24, 7.3, 17.13], [-3.08, 9.74, 17.26], [-1.39, 8.9, 17.82], [1.42, 8.85, 17.85], [-2.71, 4.27, 18.21], [0.02, 9.81, 18.32], [-6.22, 6.43, 18.35], [-3.49, 11.98, 18.46], [-7.62, 7.4, 18.82], [-4.81, 7.35, 18.85], [-3.12, 6.51, 19.41], [-0.96, 8.95, 19.54], [0.96, 8.92, 19.56], [-6.22, 7.46, 19.89], [-3.12, 11.1, 20.26], [-2.14, 9.64, 20.58], [-0.96, 2.08, 20.61], [-3.12, 4.52, 20.74], [-1.71, 11.22, 21.29], [-4.52, 11.16, 21.33], [-6.59, 6.59, 21.69], [-3.12, 12.13, 21.8], [-3.08, 8.75, 21.83], [-5.81, 14.29, 21.94], [-1.68, 9.72, 22.29], [-1.39, 2.13, 22.33], [0.02, 8.82, 22.89], [-2.14, 11.27, 23.02], [-4.06, 11.23, 23.04], [-3.08, 9.78, 23.37], [-3.08, 5.88, 23.73], [-4.06, 4.43, 24.06], [-2.14, 4.39, 24.08], [-6.18, 6.83, 24.21], [-4.49, 6.0, 24.77], [-4.78, 13.48, 24.82], [-2.71, 8.89, 25.16], [-3.08, 6.91, 25.26], [-3.12, 3.53, 25.29], [-0.39, 9.08, 25.41], [-4.53, 4.5, 25.76], [-4.82, 11.98, 25.82], [-3.12, 11.12, 26.33], [-4.06, 6.05, 26.47], [-5.25, 13.55, 26.53], [-3.15, 4.54, 26.83], [0.02, 8.23, 27.2], [-5.23, 6.74, 27.51], [-7.18, 6.72, 27.59], [-3.1, 9.25, 27.79], [1.43, 8.35, 28.27], [-1.41, 8.29, 28.26], [-3.43, 3.71, 28.67], [0.02, 9.27, 28.71], [-6.15, 5.76, 28.72], [-2.7, 11.29, 29.15], [-4.69, 6.69, 29.16], [-7.56, 6.7, 29.32], [-3.02, 5.74, 29.76], [0.89, 8.36, 30.0], [-0.9, 8.37, 29.91], [-6.08, 6.67, 30.21], [-3.58, 4.68, 41.58], [-6.29, 5.62, 41.58], [-2.61, 10.8, 41.58], [-5.32, 11.74, 41.58], [-3.97, 11.27, 39.62], [-1.26, 10.33, 39.62], [-4.55, 13.63, 39.62], [-4.94, 5.15, 39.62], [-3.58, 4.68, 37.67], [-6.29, 5.62, 37.67], [-2.61, 10.8, 37.67], [-5.32, 11.74, 37.67], [-3.96, 11.28, 35.66], [-1.27, 10.33, 35.65], [-4.56, 13.62, 35.7], [-4.95, 5.15, 35.7], [-3.57, 4.68, 33.71], [-6.3, 5.63, 33.69], [-2.62, 10.81, 33.66], [-5.28, 11.74, 33.66], [-3.83, 11.27, 31.56], [-1.4, 10.21, 31.28], [-4.55, 13.64, 31.74], [-4.89, 5.23, 31.77], [-2.03, 8.45, 41.58], [-4.74, 9.39, 41.58], [-4.16, 7.04, 41.58], [-6.87, 7.98, 41.58], [-5.52, 7.51, 39.62], [-2.81, 6.56, 39.62], [-6.1, 9.86, 39.62], [-3.39, 8.92, 39.62], [-2.03, 8.45, 37.67], [-4.74, 9.39, 37.67], [-4.16, 7.04, 37.67], [-6.87, 7.98, 37.67], [-5.51, 7.52, 35.7], [-2.82, 6.56, 35.72], [-6.1, 9.87, 35.69], [-3.4, 8.93, 35.69], [-2.06, 8.47, 33.69], [-4.75, 9.4, 33.68], [-4.15, 7.04, 33.77], [-6.91, 7.99, 33.78], [-5.56, 7.54, 31.93], [-2.71, 6.53, 31.88], [-6.11, 9.84, 31.68], [-3.5, 8.85, 31.66], [-5.91, 14.1, 41.58], [0.68, 7.51, 41.58], [1.26, 5.15, 41.58], [-1.45, 6.09, 41.58], [-0.09, 5.62, 39.62], [-6.68, 12.22, 39.62], [-0.67, 7.98, 39.62], [2.04, 7.04, 39.62], [-5.91, 14.1, 37.67], [0.68, 7.51, 37.67], [1.26, 5.15, 37.67], [-1.45, 6.09, 37.67], [-0.06, 5.62, 35.71], [-6.67, 12.21, 35.67], [-0.68, 7.99, 35.71], [2.06, 7.03, 35.71], [-5.91, 14.09, 33.69], [0.69, 7.5, 33.77], [1.28, 5.13, 33.7], [-1.42, 6.08, 33.82], [-0.16, 5.6, 31.83], [-6.61, 12.19, 31.7], [-0.62, 7.99, 31.92], [1.94, 7.01, 31.74], [-7.46, 10.33, 41.58], [-0.87, 3.74, 41.58], [-0.29, 1.38, 41.58], [0.1, 9.86, 41.58], [-1.64, 1.86, 39.62], [-8.23, 8.45, 39.62], [-2.22, 4.21, 39.62], [0.49, 3.27, 39.62], [-7.46, 10.33, 37.67], [-0.87, 3.74, 37.67], [-0.29, 1.38, 37.67], [0.1, 9.86, 37.67], [-1.65, 1.86, 35.68], [-8.25, 8.45, 35.7], [-2.22, 4.2, 35.7], [0.49, 3.27, 35.67], [-7.43, 10.34, 33.64], [-0.88, 3.71, 33.65], [-0.29, 1.38, 33.73], [0.08, 9.87, 33.66], [-1.58, 1.84, 31.71], [-8.25, 8.47, 31.77], [-2.31, 4.21, 31.77], [0.52, 3.27, 31.61]], "largest_force_eV_per_A": 0.065}, "notes_on_the_results": {"warnings": ["Alone, the slab of SiB₃ has states deep in its gap, as a face that isn't fully reconstructed does. Its bare levels, the dipole and the work may therefore be far from a real surface's, and so may the line-up where the crystals hardly bond."]}, "run_times": ["structure search with the learned potential PET-MAD and D3 (320 atoms): 1,261 s on 16 vCPUs (AMD EPYC).", "r²SCAN+rVV10 potentials and edges of a bulk crystal in our DFT code (32 atoms): 14 s on 16 vCPUs (AMD EPYC).", "HSE06 band edges of a bulk crystal in our DFT code (32 atoms): 16 s on 16 vCPUs (Intel Xeon).", "r²SCAN+rVV10 relaxation of a slab in our DFT code, 3 runs (96 to 320 atoms): 265 to 3,241 s each on 16 vCPUs (AMD EPYC).", "r²SCAN+rVV10 single point of a slab in our DFT code (320 atoms): 1,128 s on 60 vCPUs (Intel Xeon).", "r²SCAN+rVV10 single point of a slab in our DFT code, 2 runs (96 to 224 atoms): 183 to 337 s each on 16 vCPUs (AMD EPYC)."]}